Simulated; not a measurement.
{"series": "Adsorption of SiCl4 on amorphous Al₂O₃, beyond DFT", "what_changes": "how the surface is ended", "about": "These values are gathered from the members' own records, and the series may have further members that aren't given here. A pair of members is compared in the methods that have both. The methods disagree on it if two put it in opposite orders, each by more than any stated margin, and it's otherwise too close to tell if one is within that margin. Signs are counted likewise. A percentage is null where the mean size is within the margin. Agreement between methods doesn't show that they're right.", "quantities": [{"quantity": "adsorption energy, in eV", "methods_and_checks": ["Plane-wave PAW DFT, with one adsorbate in a periodic slab's cell. A learned potential proposed the poses, r²SCAN+rVV10 relaxed the best, and the other functionals took its lowest structure, which they relaxed again on metals and left as it was elsewhere, so another form may be lower in them. Each value is for the lowest structure found in which the adsorbate stays whole, counted from the clean slab and the free adsorbate, and is negative for binding. A member that reacted in every start, or in effect in its lowest structure, is missing. Reactions weren't searched for and no barrier was calculated, so a member with no remark on a lower product may be only metastable too. Members can also differ in their cell, as each one's coverage shows, and unlike surfaces in their slab's thickness and in how fully they're ended. The methods beyond DFT are single points on r²SCAN+rVV10's structures. The RPA takes the whole slab and PBEsol's orbitals, and rSE adds renormalised single excitations. A CCSD(T)-corrected value is RPA+rSE's on the slab, or failing that r²SCAN+rVV10's, plus CCSD(T)'s difference from it on a capped cluster."], "members": [{"member": "amorphous Al₂O₃ with 7.2 F per nm²", "note": "0.9 per nm²; Cl partly bonded to the surface's Al at 2.72 Å; counted from a metastable form of the clean slab; in r²SCAN+rVV10 its class is unchecked against measurements; in RPA+rSE its class is unchecked against measurements", "RPA+rSE": -0.55, "RPA": -0.41, "r²SCAN+rVV10": -0.61, "rev-vdW-DF2": -0.52, "RPBE-D3": -0.53, "HSE06-D3": -0.74, "ωB97M-V": -0.66}, {"member": "amorphous Al₂O₃ with 7.2 OH per nm²", "note": "0.9 per nm²; Si bonded to the surface's O at 1.73 Å, hydrogen-bonded, with 1 O–H bond of the slab opened, reaching below the outermost atoms; counted from a metastable form of the clean slab; in r²SCAN+rVV10 its class is unchecked against measurements; in RPA+rSE its class is unchecked against measurements", "RPA+rSE": -0.77, "RPA": -0.56, "r²SCAN+rVV10": -0.85, "rev-vdW-DF2": -0.63, "RPBE-D3": -0.49, "HSE06-D3": -0.99, "ωB97M-V": -0.95}], "agreement": {"margin": 0.05, "all methods": {"on_each_member's_sign": {"agree": 2, "disagree": 0}, "on_each_pair's_order": {"agree": 0, "disagree": 0, "too_close_to_tell": 1}}, "RPA against RPA+rSE": {"on_each_member's_sign": {"agree": 2, "disagree": 0}, "on_each_pair's_order": {"agree": 1, "disagree": 0}, "mean_difference": 0.175, "mean_absolute_difference_as_percent_of_the_mean_size": 26.5, "mean_absolute_difference_in_changes_between_members_as_percent_of_their_mean_size": 31.8}, "r²SCAN+rVV10 against RPA+rSE": {"on_each_member's_sign": {"agree": 2, "disagree": 0}, "on_each_pair's_order": {"agree": 1, "disagree": 0}, "mean_difference": -0.07, "mean_absolute_difference_as_percent_of_the_mean_size": 10.6, "mean_absolute_difference_in_changes_between_members_as_percent_of_their_mean_size": 9.1}, "rev-vdW-DF2 against RPA+rSE": {"on_each_member's_sign": {"agree": 2, "disagree": 0}, "on_each_pair's_order": {"agree": 1, "disagree": 0}, "mean_difference": 0.085, "mean_absolute_difference_as_percent_of_the_mean_size": 12.9, "mean_absolute_difference_in_changes_between_members_as_percent_of_their_mean_size": 50.0}, "RPBE-D3 against RPA+rSE": {"on_each_member's_sign": {"agree": 2, "disagree": 0}, "on_each_pair's_order": {"agree": 0, "disagree": 0, "too_close_to_tell": 1}, "mean_difference": 0.15, "mean_absolute_difference_as_percent_of_the_mean_size": 22.7, "mean_absolute_difference_in_changes_between_members_as_percent_of_their_mean_size": 118.2}, "HSE06-D3 against RPA+rSE": {"on_each_member's_sign": {"agree": 2, "disagree": 0}, "on_each_pair's_order": {"agree": 1, "disagree": 0}, "mean_difference": -0.205, "mean_absolute_difference_as_percent_of_the_mean_size": 31.1, "mean_absolute_difference_in_changes_between_members_as_percent_of_their_mean_size": 13.6}, "ωB97M-V against RPA+rSE": {"on_each_member's_sign": {"agree": 2, "disagree": 0}, "on_each_pair's_order": {"agree": 1, "disagree": 0}, "mean_difference": -0.145, "mean_absolute_difference_as_percent_of_the_mean_size": 22.0, "mean_absolute_difference_in_changes_between_members_as_percent_of_their_mean_size": 31.8}}}]}